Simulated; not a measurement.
{"material": "Cc Cu₂SiS₃(010) on R-3m RbHoO₂(10-14)", "family": "junctions of semiconductors and insulators", "design": {"substrate": "RbHoO2", "film": "Cu2SiS3", "fit": 1}, "method": "One abrupt interface between two stoichiometric slabs in vacuum, at 0 K, with the film strained to the substrate. Indices are on the axes of each space group's standard setting. Each crystal was relaxed beforehand in r²SCAN+rVV10 in VASP. The learned potential PET-MAD ranked its faces and endings, and with D3 chose the arrangement, and but for magnetic metals and some other magnets set the film's thinning and inner displacements and each slab's far face, which DFT holds as they are. r²SCAN+rVV10 in our DFT code (PAW, 480 eV, dipole correction) relaxed up to 6 Å on each side of the interface, and the same atoms of each slab alone, for up to three pairs of endings. The values are those of the pair with the highest work of separation less the cost of its two cuts, which is the potential's less what the bare slabs gain in DFT. Band edges are those of the unstrained bulk crystals in HSE06, plus any spin–orbit shift from r²SCAN in VASP, lined up by the atoms' potentials in each slab's middle, and followed to the interface along any field there.", "check_against_measurements": {"summary": "The valence offsets were compared with published measurements on 103 pairs, whatever face was measured, and the conduction offsets on 40, many of them derived from measured gaps. They were 0.91 and 0.93 eV off (root mean square). Half of the valence offsets were within 0.38 eV, but 19 missed by over 1 eV, and the worst by 3.9 eV. Sorted afterwards, those with a face that is said to be made neutral by a partly filled plane, or with a warning of a field, did no better than predicting no change, and those with a gap of over 6 eV were about 1.2 eV off. The work and the dipole are unchecked. About a fifth of the library was added after this comparison: most of its magnets, ordered alloys and semimetals, every crystal of over 24 atoms, and those with Pr, Nd or a noble gas.", "properties": {"valence offset": {"bar": "missed, with a mean error in a change of 0.92 eV, against a bar of 0.35 and 1.76 for predicting no change", "least_change_taken_as_resolved": "0.95 eV"}, "conduction offset": {"bar": "missed, with a mean error in a change of 0.70 eV, against a bar of 0.35 and 1.42 for predicting no change", "least_change_taken_as_resolved": "0.95 eV"}}}, "known_limit": "Where our DFT code holds a lanthanide's 4f shell in the core, it uses pslibrary's PAW files with an added f projector. That projector was set by agreement with VASP, so a repeat in VASP isn't wholly independent. Our DFT code often warns that a k-mesh, which is shifted off Γ, lacks the crystal's symmetry. For 107 bulk crystals with that warning, the HSE06 gaps were within 0.1 eV of VASP's. Its effect on the slabs is untested.", "warnings": ["The 4f electrons of Ho are held in the core, as for a trivalent atom, by pslibrary's PAW files with an added f projector that was set by agreement with VASP.", "Nothing tests how far the two crystals would react in time, or whether this interface could be grown. Other faces, endings or oxygen contents can give very different values."], "substrate": {"formula": "RbHoO2", "space_group": "R-3m", "lattice_lengths_A": [3.446, 3.446, 19.424], "face": "(10-14)", "cells_in_the_ending": 1, "outer_planes_before_relaxing": "RbHoO, O at 0.5 Å, RbHoO at 2.7 Å", "on_the_relaxed_bare_face": "each element's outermost atom lies at a depth of 0.0 Å for Rb, 0.2 Å for O and 0.5 Å for Ho", "hse06_gap_eV": 5.06, "r2scan_rvv10_gap_without_spin_orbit_coupling_eV": 4.07, "spin_orbit_coupling_included": true, "bare_ionisation_energy_eV": 4.71, "bare_electron_affinity_eV": -0.35}, "film": {"formula": "Cu2SiS3", "space_group": "Cc", "lattice_lengths_A": [6.284, 11.067, 6.266], "face": "(010)", "cells_in_the_ending": 1, "outer_planes_before_relaxing": "CuSiS₂, Cu₂S₂ at 1.9 Å", "on_the_relaxed_bare_face": "each element's outermost atom lies at a depth of 0.0 Å for S, 0.8 Å for Cu and 0.8 Å for Si", "note": "The lattice lengths are the unstrained crystal's, and the bare levels the strained film's.", "hse06_gap_eV": 2.51, "r2scan_rvv10_gap_without_spin_orbit_coupling_eV": 1.66, "spin_orbit_coupling_included": true, "bare_ionisation_energy_eV": 6.06, "bare_electron_affinity_eV": 3.56}, "fit": "2 cells of Cu₂SiS₃(010) on 3 of RbHoO₂(10-14), with [101] along [20-2-1], in 78.6 Å² and 192 atoms; the film is strained by +3.4% and +1.6% in the plane and −1.6% along its normal", "values": {"valence_offset_eV": 1.3, "conduction_offset_eV": -1.25, "work_of_separation_J_per_m2": 1.01, "shortest_distance_across_A": 1.62, "interface_dipole_eV": 2.65, "alignment": "straddling (type I), with the lower conduction edge in Cu₂SiS₃ and the higher valence edge in Cu₂SiS₃"}, "standard_errors": {}, "definitions": {"valence_offset_eV": "The film's valence edge less the substrate's.", "conduction_offset_eV": "The film's conduction edge less the substrate's.", "work_of_separation_J_per_m2": "The energy to part the interface into two relaxed slabs, with the film still strained.", "shortest_distance_across_A": "The shortest distance between an atom of the substrate and one of the film.", "interface_dipole_eV": "How far joining raises the film's levels against the substrate's, from where a common vacuum level puts them."}, "search": ["the learned potential PET-MAD, with D3's dispersion, relaxed 32 placings, and has a work of separation of 1.06 J/m² for this one", "RbHoO₂ ends, before relaxing and in one cell of its face, in RbHoO, O at 0.5 Å, RbHoO at 2.7 Å", "Cu₂SiS₃ ends, before relaxing and in one cell of its face, in CuSiS₂, Cu₂S₂ at 1.9 Å", "the potential has no spin, and was given Y in place of Ho"], "other_endings": [], "bonding": "shortest distance across 1.62 Å (Si–O, the film's atom first); contacts within 1.17 times their covalent radii and 0.7 Å of both atoms' shortest: Si–O 1.3 per nm² at 1.62 Å, S–Ho 3.8 per nm² at 2.93–3.41 Å, S–Rb 3.8 per nm² at 3.04–3.19 Å, Si–Rb 1.3 per nm² at 3.87 Å", "structure": {"cell_A": [[0.0, 7.599, 0.0], [-10.337, 0.0, 0.0], [0.0, 0.0, 56.0]], "symbols": "O Rb Ho O O Rb Ho O O Rb Ho O O Rb Ho O O Rb Ho O O Rb Ho O O Rb Ho O O Rb Ho O O Rb Ho O O Rb Ho O O Rb Ho O O Rb Ho O O Rb Ho O O Rb Ho O O Rb Ho O O Rb Ho O O Rb Ho O O Rb Ho O O Rb Ho O O Rb Ho O O Rb Ho O O Rb Ho O O Rb Ho O O Rb Ho O S S Si Cu S Cu Cu S Cu Si S S S S Si Cu S Cu Cu S Cu Si S S S S Si Cu S Cu Cu S Cu Si S S S S Si Cu S Cu Cu S Cu Si S S S S Si Cu S Cu Cu S Cu Si S S S S Si Cu S Cu Cu S Cu Si S S S S Si Cu S Cu Cu S Cu Si S S S S Si Cu S Cu Cu S Cu Si S S", "substrate_atoms": 96, "positions_from_the_learned_potential_A": [[-3.45, 6.56, 7.56], [-5.16, 4.19, 7.27], [-5.17, 0.35, 7.83], [-3.45, 1.92, 7.93], [-5.17, 0.53, 10.01], [-3.44, 5.76, 10.21], [-3.45, 2.07, 10.21], [-5.17, 3.53, 10.5], [-3.45, 2.1, 12.55], [-5.17, 7.39, 12.81], [-5.17, 3.59, 12.81], [-3.45, 5.08, 13.06], [-5.17, 3.66, 15.1], [-3.45, 1.35, 15.35], [-3.45, 5.15, 15.35], [-5.17, 6.64, 15.6], [-3.45, 5.22, 17.64], [-5.17, 2.91, 17.89], [-5.17, 6.71, 17.89], [-3.45, 0.6, 18.14], [-5.17, 6.78, 20.18], [-3.45, 4.48, 20.43], [-3.45, 0.68, 20.43], [-5.17, 2.17, 20.69], [-3.43, 0.73, 22.71], [-5.18, 6.1, 23.1], [-5.17, 2.17, 23.02], [-3.43, 3.74, 23.35], [-5.17, 2.25, 25.25], [-6.93, 0.01, 26.07], [-6.88, 3.86, 25.48], [-5.14, 5.21, 25.63], [-0.0, 6.56, 7.56], [-1.71, 4.19, 7.27], [-1.72, 0.35, 7.83], [-0.0, 1.92, 7.93], [-1.72, 0.53, 10.01], [-10.33, 5.76, 10.21], [-0.0, 2.07, 10.21], [-1.72, 3.53, 10.5], [-0.0, 2.1, 12.55], [-1.72, 7.39, 12.81], [-1.72, 3.59, 12.81], [-0.0, 5.08, 13.06], [-1.72, 3.66, 15.1], [-0.0, 1.35, 15.35], [-0.0, 5.15, 15.35], [-1.72, 6.64, 15.6], [-0.0, 5.22, 17.64], [-1.72, 2.91, 17.89], [-1.72, 6.71, 17.89], [-0.0, 0.6, 18.14], [-1.72, 6.78, 20.18], [-0.0, 4.48, 20.43], [-0.0, 0.68, 20.43], [-1.72, 2.17, 20.69], [-0.0, 0.73, 22.74], [-1.75, 6.1, 23.11], [-1.73, 2.22, 23.04], [-0.02, 3.74, 23.33], [-1.73, 2.34, 25.29], [-3.35, 0.06, 26.37], [-3.57, 3.68, 25.58], [-1.92, 5.0, 26.79], [-6.89, 6.56, 7.56], [-8.61, 4.19, 7.27], [-8.62, 0.35, 7.83], [-6.89, 1.92, 7.93], [-8.62, 0.53, 10.01], [-6.89, 5.76, 10.21], [-6.89, 2.07, 10.21], [-8.62, 3.53, 10.5], [-6.89, 2.1, 12.55], [-8.61, 7.39, 12.81], [-8.61, 3.59, 12.81], [-6.89, 5.08, 13.06], [-8.61, 3.66, 15.1], [-6.89, 1.35, 15.35], [-6.89, 5.15, 15.35], [-8.61, 6.64, 15.6], [-6.89, 5.22, 17.64], [-8.61, 2.91, 17.89], [-8.61, 6.71, 17.89], [-6.89, 0.6, 18.14], [-8.61, 6.78, 20.18], [-6.89, 4.48, 20.43], [-6.89, 0.68, 20.43], [-8.61, 2.17, 20.69], [-6.9, 0.74, 22.72], [-8.58, 6.05, 23.04], [-8.6, 2.21, 23.0], [-6.89, 3.71, 23.25], [-8.6, 2.28, 25.28], [-10.25, 0.08, 25.65], [-10.21, 3.68, 25.6], [-8.65, 5.19, 25.6], [-2.78, 5.03, 48.73], [-2.75, 1.5, 48.63], [-3.61, 3.27, 48.0], [-3.51, 7.04, 47.96], [-5.34, 3.26, 46.84], [-6.71, 1.38, 46.8], [-6.64, 5.2, 46.71], [-0.14, 3.3, 46.59], [-4.04, 3.32, 44.96], [-4.06, 6.95, 44.91], [-2.78, 5.27, 44.87], [-2.82, 1.27, 44.81], [-0.25, 3.18, 43.14], [-5.35, 3.37, 43.05], [-6.62, 5.06, 43.05], [-1.46, 5.24, 43.02], [-2.71, 1.41, 41.37], [-9.19, 3.32, 41.29], [-4.01, 3.32, 41.2], [-2.71, 5.21, 41.13], [-6.63, 5.24, 39.47], [-1.46, 5.06, 39.44], [-0.18, 3.37, 39.44], [-5.41, 3.18, 39.36], [-2.83, 5.08, 37.69], [-2.77, 1.47, 37.61], [-4.04, 3.16, 37.61], [-4.04, 7.14, 37.58], [-5.3, 3.31, 35.92], [-6.6, 1.42, 35.85], [-6.59, 5.22, 35.75], [-0.13, 3.31, 35.68], [-4.04, 3.34, 34.02], [-4.04, 6.96, 34.0], [-2.77, 5.27, 34.0], [-2.83, 1.28, 33.91], [-0.27, 3.18, 32.27], [-5.35, 3.41, 32.21], [-6.65, 5.08, 32.16], [-1.81, 5.53, 31.93], [-2.72, 1.31, 30.47], [-9.23, 3.34, 30.43], [-4.25, 3.04, 30.2], [-2.76, 4.9, 29.99], [-6.11, 5.21, 29.14], [-1.37, 5.04, 28.32], [-0.08, 3.3, 28.47], [-5.56, 3.19, 28.29], [-7.95, 1.23, 48.73], [-7.92, 5.3, 48.63], [-8.78, 7.07, 48.0], [-8.68, 3.24, 47.96], [-0.17, 7.06, 46.84], [-1.54, 5.17, 46.8], [-1.47, 1.4, 46.71], [-5.31, 7.1, 46.59], [-9.2, 7.12, 44.96], [-9.23, 3.15, 44.91], [-7.95, 1.47, 44.87], [-7.99, 5.07, 44.81], [-5.41, 6.98, 43.14], [-0.18, 7.17, 43.05], [-1.45, 1.26, 43.05], [-6.63, 1.44, 43.02], [-7.88, 5.21, 41.37], [-4.02, 7.12, 41.29], [-9.18, 7.12, 41.2], [-7.88, 1.41, 41.13], [-1.46, 1.44, 39.47], [-6.62, 1.26, 39.44], [-5.35, 7.17, 39.44], [-0.24, 6.98, 39.36], [-8.0, 1.28, 37.69], [-7.93, 5.27, 37.61], [-9.2, 6.96, 37.61], [-9.21, 3.34, 37.58], [-0.13, 7.11, 35.92], [-1.43, 5.22, 35.85], [-1.43, 1.42, 35.75], [-5.3, 7.11, 35.68], [-9.21, 7.14, 34.02], [-9.21, 3.16, 34.0], [-7.94, 1.47, 34.0], [-8.0, 5.08, 33.91], [-5.39, 6.96, 32.25], [-0.25, 7.15, 32.22], [-1.45, 1.28, 32.17], [-6.58, 1.45, 31.97], [-7.9, 5.2, 30.5], [-3.79, 6.85, 30.46], [-9.26, 7.03, 30.38], [-8.06, 1.38, 30.23], [-1.01, 1.31, 29.0], [-6.1, 1.5, 29.49], [-5.32, 7.29, 28.75], [-0.22, 6.84, 28.55]], "relaxed_positions_A": [[-3.45, 6.56, 7.56], [-5.16, 4.19, 7.27], [-5.17, 0.35, 7.83], [-3.45, 1.92, 7.93], [-5.17, 0.53, 10.01], [-3.44, 5.76, 10.21], [-3.45, 2.07, 10.21], [-5.17, 3.53, 10.5], [-3.45, 2.1, 12.55], [-5.17, 7.39, 12.81], [-5.17, 3.59, 12.81], [-3.45, 5.08, 13.06], [-5.17, 3.66, 15.1], [-3.45, 1.35, 15.35], [-3.45, 5.15, 15.35], [-5.17, 6.64, 15.6], [-3.45, 5.22, 17.64], [-5.17, 2.91, 17.89], [-5.17, 6.71, 17.89], [-3.45, 0.6, 18.14], [-5.17, 6.78, 20.18], [-3.45, 4.48, 20.43], [-3.45, 0.68, 20.43], [-5.17, 2.17, 20.69], [-3.43, 0.74, 22.71], [-5.17, 6.1, 23.03], [-5.17, 2.17, 22.98], [-3.43, 3.74, 23.31], [-5.17, 2.26, 25.21], [-6.93, 0.02, 25.92], [-6.88, 3.86, 25.39], [-5.14, 5.2, 25.57], [-0.0, 6.56, 7.56], [-1.71, 4.19, 7.27], [-1.72, 0.35, 7.83], [-0.0, 1.92, 7.93], [-1.72, 0.53, 10.01], [-10.33, 5.76, 10.21], [-0.0, 2.07, 10.21], [-1.72, 3.53, 10.5], [0.0, 2.1, 12.55], [-1.72, 7.39, 12.81], [-1.72, 3.59, 12.81], [0.0, 5.08, 13.06], [-1.72, 3.66, 15.1], [0.0, 1.35, 15.35], [0.0, 5.15, 15.35], [-1.72, 6.64, 15.6], [0.0, 5.22, 17.64], [-1.72, 2.91, 17.89], [-1.72, 6.71, 17.89], [0.0, 0.6, 18.14], [-1.72, 6.78, 20.18], [0.0, 4.48, 20.43], [0.0, 0.68, 20.43], [-1.72, 2.17, 20.69], [-0.0, 0.75, 22.73], [-1.75, 6.12, 23.03], [-1.73, 2.23, 23.0], [-0.01, 3.73, 23.29], [-1.73, 2.35, 25.23], [-3.38, 0.06, 26.17], [-3.57, 3.68, 25.49], [-1.96, 4.98, 26.75], [-6.89, 6.56, 7.56], [-8.61, 4.19, 7.27], [-8.62, 0.35, 7.83], [-6.89, 1.92, 7.93], [-8.62, 0.53, 10.01], [-6.89, 5.76, 10.21], [-6.89, 2.07, 10.21], [-8.62, 3.53, 10.5], [-6.89, 2.1, 12.55], [-8.61, 7.39, 12.81], [-8.61, 3.59, 12.81], [-6.89, 5.08, 13.06], [-8.61, 3.66, 15.1], [-6.89, 1.35, 15.35], [-6.89, 5.15, 15.35], [-8.61, 6.64, 15.6], [-6.89, 5.22, 17.64], [-8.61, 2.91, 17.89], [-8.61, 6.71, 17.89], [-6.89, 0.6, 18.14], [-8.61, 6.78, 20.18], [-6.89, 4.48, 20.43], [-6.89, 0.68, 20.43], [-8.61, 2.17, 20.69], [-6.9, 0.75, 22.71], [-8.59, 6.05, 22.97], [-8.6, 2.21, 22.95], [-6.88, 3.7, 23.22], [-8.6, 2.29, 25.23], [-10.25, 0.1, 25.58], [-10.2, 3.68, 25.51], [-8.64, 5.18, 25.54], [-2.81, 5.0, 48.71], [-2.78, 1.48, 48.61], [-3.64, 3.25, 47.97], [-3.54, 7.02, 47.93], [-5.37, 3.24, 46.81], [-6.74, 1.35, 46.78], [-6.67, 5.18, 46.68], [-0.17, 3.28, 46.56], [-4.06, 3.3, 44.93], [-4.09, 6.93, 44.88], [-2.81, 5.25, 44.84], [-2.85, 1.24, 44.78], [-0.27, 3.16, 43.11], [-5.38, 3.35, 43.02], [-6.65, 5.04, 43.02], [-1.49, 5.22, 42.99], [-2.74, 1.38, 41.34], [-9.21, 3.3, 41.27], [-4.04, 3.29, 41.17], [-2.74, 5.19, 41.1], [-6.66, 5.22, 39.44], [-1.48, 5.04, 39.42], [-0.21, 3.35, 39.42], [-5.44, 3.16, 39.33], [-2.86, 5.06, 37.67], [-2.79, 1.45, 37.58], [-4.06, 3.14, 37.58], [-4.07, 7.12, 37.55], [-5.32, 3.28, 35.9], [-6.63, 1.4, 35.82], [-6.62, 5.19, 35.73], [-0.16, 3.29, 35.65], [-4.07, 3.32, 34.0], [-4.07, 6.94, 33.97], [-2.8, 5.25, 33.97], [-2.86, 1.26, 33.88], [-0.28, 3.15, 32.23], [-5.37, 3.38, 32.16], [-6.67, 5.05, 32.14], [-1.77, 5.44, 31.92], [-2.74, 1.28, 30.44], [-9.24, 3.32, 30.35], [-4.19, 3.06, 30.13], [-2.74, 4.91, 29.97], [-6.16, 5.25, 29.07], [-1.37, 5.03, 28.26], [-0.09, 3.28, 28.4], [-5.51, 3.24, 28.27], [-7.98, 1.2, 48.71], [-7.94, 5.28, 48.61], [-8.8, 7.05, 47.97], [-8.71, 3.22, 47.93], [-0.2, 7.04, 46.81], [-1.57, 5.15, 46.78], [-1.5, 1.38, 46.68], [-5.33, 7.08, 46.56], [-9.23, 7.1, 44.93], [-9.26, 3.13, 44.88], [-7.98, 1.45, 44.84], [-8.02, 5.04, 44.78], [-5.44, 6.96, 43.11], [-0.21, 7.15, 43.02], [-1.48, 1.24, 43.02], [-6.66, 1.42, 42.99], [-7.91, 5.18, 41.34], [-4.05, 7.1, 41.27], [-9.21, 7.09, 41.17], [-7.91, 1.39, 41.1], [-1.49, 1.42, 39.44], [-6.65, 1.24, 39.42], [-5.38, 7.15, 39.42], [-0.27, 6.96, 39.33], [-8.03, 1.26, 37.67], [-7.96, 5.25, 37.58], [-9.23, 6.94, 37.58], [-9.24, 3.32, 37.55], [-0.15, 7.08, 35.9], [-1.46, 5.2, 35.82], [-1.45, 1.39, 35.73], [-5.33, 7.09, 35.65], [-9.24, 7.12, 34.0], [-9.24, 3.14, 33.97], [-7.97, 1.45, 33.97], [-8.02, 5.06, 33.88], [-5.41, 6.94, 32.21], [-0.26, 7.13, 32.17], [-1.48, 1.25, 32.15], [-6.64, 1.46, 32.0], [-7.93, 5.2, 30.46], [-3.85, 6.82, 30.39], [-9.27, 7.05, 30.31], [-8.03, 1.38, 30.21], [-1.01, 1.3, 28.98], [-6.11, 1.53, 29.39], [-5.32, 7.32, 28.66], [-0.22, 6.84, 28.47]], "largest_force_eV_per_A": 0.067}, "run_times": ["structure search with the learned potential PET-MAD and D3 (192 atoms): 378 s on 16 vCPUs (AMD EPYC).", "r²SCAN+rVV10 potentials and edges of a bulk crystal in our DFT code, 2 runs (4 to 12 atoms): 5 to 11 s each on 16 vCPUs (AMD EPYC).", "HSE06 band edges of a bulk crystal in our DFT code (4 atoms): 18 s on 16 vCPUs (AMD EPYC).", "HSE06 band edges of a bulk crystal in our DFT code (12 atoms): 19 s on 16 vCPUs (AMD EPYC).", "r²SCAN+rVV10 relaxation of a slab in our DFT code, 3 runs (96 to 192 atoms): 77 to 1,249 s each on 16 vCPUs (AMD EPYC, Intel Xeon).", "r²SCAN+rVV10 single point of a slab in our DFT code, 3 runs (96 to 192 atoms): 51 to 496 s each on 16 vCPUs (AMD EPYC)."]}